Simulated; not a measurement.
{"material": "Fm-3m Al(100) on Ibam SiS₂(010)", "family": "metals on semiconductors and insulators", "design": {"substrate": "SiS2", "film": "Al", "fit": 1}, "method": "One abrupt interface between two stoichiometric slabs in vacuum, at 0 K, with the film strained to the substrate. Indices are on the axes of each space group's standard setting. Each crystal was relaxed beforehand in r²SCAN+rVV10 in VASP. The learned potential PET-MAD ranked its faces and endings, and with D3 chose the arrangement, and but for magnetic metals and some other magnets set the film's thinning and inner displacements and each slab's far face, which DFT holds as they are. r²SCAN+rVV10 in our DFT code (PAW, 480 eV, dipole correction) relaxed up to 6 Å on each side of the interface, and the same atoms of each slab alone, for up to three pairs of endings. The values are those of the pair with the highest work of separation less the cost of its two cuts, which is the potential's less what the bare slabs gain in DFT. Band edges are those of the unstrained bulk crystals in HSE06, plus any spin–orbit shift from r²SCAN in VASP, lined up by the atoms' potentials in each slab's middle, and followed to the interface along any field there.", "check_against_measurements": {"summary": "The barriers were compared with published measurements on 249 pairs, whatever face was measured and with a pair's two barriers related by its measured gap, and were 0.45 eV off for electrons and 0.53 for holes (root mean square), with the largest misses on wide gaps. Their differences between two substrates under one metal beat predicting none, though for electrons only narrowly without the gaps of over 5 eV, but those between two metals on one substrate didn't: they were 0.44 eV off against 0.38, though 70% of those measured at 0.2 eV or more had the right sign. The works were compared with those of 62 pairs, mostly from liquid drops on ceramics or glass and then raised by 28% (the median by which the solid metals' calculated surface energies exceed their liquids' measured surface tensions), and were 0.76 J/m² too high on average, most of all on nitrides, SiC and diamond, and their differences were worse than predicting none (1.04 against 0.54 J/m²). The dipole is unchecked. Where two metals' barriers were calculated to differ by 0.65 eV or more, the measured difference was typically a third of that, so a ranking of metals is the calculation's, and may not hold in real contacts. The 25 electron barriers that were calculated at 0.6 eV or less, with 1.5 eV or more for holes, were 0.5 eV too low on average. About a fifth of the library was added after this comparison: most of its magnets, ordered alloys and semimetals, every crystal of over 24 atoms, and those with Pr, Nd or a noble gas. Eleven electron barriers with those metals, seven of them Cr's, were then 0.77 eV off, or 0.43 without Cr on BN, which was 2.2 eV too low. Three more were stopped unfinished.", "properties": {"electron barrier": {"bar": "missed, with an error in a change of substrate of 0.63 eV, against a bar of 0.40 and 1.31 for predicting no change", "least_change_taken_as_resolved": "0.65 eV"}, "hole barrier": {"bar": "missed, with an error in a change of substrate of 0.80 eV, against a bar of 0.40 and 1.71 for predicting no change", "least_change_taken_as_resolved": "0.8 eV"}}, "failed": {"a barrier's change between two metals on one substrate": "an error of 0.44 eV, against a bar of 0.40 and 0.38 for predicting no change", "work of separation": "an error in a change of 1.04 J/m², against a bar of 0.45 and 0.54 for predicting no change"}}, "warnings": ["Nothing tests how far the two crystals would react in time, or whether this interface could be grown. Other faces, endings or oxygen contents can give very different values."], "caution": "Some of these results are doubtful; see the notes after them.", "substrate": {"formula": "SiS2", "space_group": "Ibam", "lattice_lengths_A": [5.58, 9.494, 5.525], "face": "(010)", "cells_in_the_ending": 1, "outer_planes_before_relaxing": "S₂, Si₂ at 1.1 Å, S₂ at 2.3 Å", "on_the_relaxed_bare_face": "each element's outermost atom lies at a depth of 0.0 Å for S and 1.2 Å for Si", "hse06_gap_eV": 3.88, "r2scan_rvv10_gap_without_spin_orbit_coupling_eV": 3.13, "spin_orbit_coupling_included": false, "bare_ionisation_energy_eV": 6.88, "bare_electron_affinity_eV": 3.01}, "film": {"formula": "Al", "space_group": "Fm-3m", "lattice_lengths_A": [3.978, 3.978, 3.978], "face": "(100)", "cells_in_the_ending": 1, "outer_planes_before_relaxing": "Al, Al at 2.0 Å", "note": "The lattice lengths are the unstrained crystal's, and the bare levels the strained film's.", "bare_work_function_eV": 4.3}, "fit": "4 cells of Al(100) on 1 of SiS₂(010), with [01-1] along [001], in 30.8 Å² and 48 atoms; the film is strained by −0.8% and −1.8% in the plane and +1.6% along its normal", "values": {"electron_barrier_eV": 1.1, "hole_barrier_eV": 2.78, "work_of_separation_J_per_m2": 0.23, "shortest_distance_across_A": 3.36, "interface_dipole_eV": 0.19}, "standard_errors": {}, "definitions": {"electron_barrier_eV": "The substrate's conduction edge less the Fermi level.", "hole_barrier_eV": "The Fermi level less the substrate's valence edge.", "work_of_separation_J_per_m2": "The energy to part the interface into two relaxed slabs, with the film still strained.", "shortest_distance_across_A": "The shortest distance between an atom of the substrate and one of the film.", "interface_dipole_eV": "How far joining raises the film's levels against the substrate's, from where a common vacuum level puts them."}, "search": ["the learned potential PET-MAD, with D3's dispersion, relaxed 32 placings, and has a work of separation of 0.23 J/m² for this one", "SiS₂ ends, before relaxing and in one cell of its face, in S₂, Si₂ at 1.1 Å, S₂ at 2.3 Å"], "other_endings": [], "bonding": "shortest distance across 3.36 Å (Al–S, the film's atom first); contacts within 1.17 times their covalent radii and 0.7 Å of both atoms' shortest: none", "structure": {"cell_A": [[5.525, 0.0, 0.0], [0.0, 5.58, 0.0], [0.0, 0.0, 43.2]], "symbols": "S S Si Si S S S S Si Si S S S S Si Si S S S S Si Si S S Al Al Al Al Al Al Al Al Al Al Al Al Al Al Al Al Al Al Al Al Al Al Al Al", "substrate_atoms": 24, "positions_from_the_learned_potential_A": [[5.52, 3.94, 6.57], [2.76, 1.65, 6.57], [4.14, 2.79, 7.72], [1.38, 2.79, 7.72], [5.52, 1.63, 8.86], [2.76, 3.95, 8.86], [2.76, 1.17, 11.43], [0.0, 4.41, 11.43], [1.38, 5.58, 12.56], [4.14, 5.58, 12.56], [2.76, 4.41, 13.69], [0.0, 1.17, 13.69], [0.0, 3.96, 16.18], [2.76, 1.62, 16.18], [4.14, 2.79, 17.31], [1.38, 2.79, 17.31], [0.0, 1.62, 18.44], [2.76, 3.96, 18.44], [2.75, 1.18, 20.92], [5.51, 4.4, 20.91], [1.37, 5.58, 22.03], [4.13, 5.58, 22.03], [2.75, 4.41, 23.18], [5.51, 1.16, 23.19], [4.09, 2.75, 36.63], [2.71, 4.15, 34.58], [4.09, 2.75, 32.55], [2.71, 4.14, 30.49], [4.09, 2.75, 28.48], [2.71, 4.18, 26.39], [1.33, 2.75, 36.63], [5.47, 4.15, 34.58], [1.33, 2.75, 32.55], [5.47, 4.15, 30.51], [1.33, 2.75, 28.48], [5.47, 4.1, 26.44], [4.09, 5.54, 36.63], [2.71, 1.36, 34.58], [4.09, 5.54, 32.55], [2.71, 1.35, 30.51], [4.09, 5.54, 28.46], [2.71, 1.4, 26.44], [1.33, 5.54, 36.63], [5.47, 1.36, 34.58], [1.33, 5.54, 32.55], [5.47, 1.36, 30.5], [1.33, 5.54, 28.46], [5.47, 1.32, 26.38]], "relaxed_positions_A": [[5.52, 3.94, 6.57], [2.76, 1.65, 6.57], [4.14, 2.79, 7.72], [1.38, 2.79, 7.72], [5.52, 1.63, 8.86], [2.76, 3.95, 8.86], [2.76, 1.17, 11.43], [0.0, 4.41, 11.43], [1.38, 5.58, 12.56], [4.14, 5.58, 12.56], [2.76, 4.41, 13.69], [0.0, 1.17, 13.69], [0.0, 3.96, 16.18], [2.76, 1.62, 16.18], [4.14, 2.79, 17.31], [1.38, 2.79, 17.31], [0.0, 1.62, 18.44], [2.76, 3.96, 18.44], [2.75, 1.18, 20.86], [5.51, 4.4, 20.86], [1.37, 5.58, 21.98], [4.13, 5.58, 21.98], [2.75, 4.4, 23.11], [5.52, 1.17, 23.11], [4.09, 2.75, 36.7], [2.71, 4.15, 34.65], [4.09, 2.75, 32.62], [2.71, 4.15, 30.56], [4.09, 2.75, 28.5], [2.71, 4.16, 26.47], [1.32, 2.75, 36.7], [5.47, 4.15, 34.65], [1.33, 2.75, 32.62], [5.47, 4.15, 30.57], [1.33, 2.75, 28.5], [5.47, 4.13, 26.47], [4.09, 5.54, 36.7], [2.71, 1.36, 34.65], [4.09, 5.54, 32.62], [2.71, 1.35, 30.57], [4.09, 5.54, 28.49], [2.71, 1.37, 26.47], [1.32, 5.54, 36.7], [5.47, 1.36, 34.65], [1.33, 5.54, 32.62], [5.47, 1.36, 30.56], [1.33, 5.54, 28.49], [5.47, 1.34, 26.47]], "largest_force_eV_per_A": 0.013}, "notes_on_the_results": {"known_limit": "Against measurements of liquid metals on crystals with a gap, this method's works of separation did worse than predicting no change. They are those of ideal, clean faces, and can be many times the measured ones, above all on diamond, SiC and nitrides. Our DFT code often warns that a k-mesh, which is shifted off Γ, lacks the crystal's symmetry. For 107 bulk crystals with that warning, the HSE06 gaps were within 0.1 eV of VASP's. Its effect on the slabs is untested. "}, "run_times": ["structure search with the learned potential PET-MAD and D3 (48 atoms): 95 s on 16 vCPUs (AMD EPYC).", "r²SCAN+rVV10 potentials and edges of a bulk crystal in our DFT code (6 atoms): 4 s on 16 vCPUs (AMD EPYC).", "HSE06 band edges of a bulk crystal in our DFT code (6 atoms): 7 s on 16 vCPUs (AMD EPYC).", "r²SCAN+rVV10 relaxation of a slab in our DFT code, 3 runs (24 to 48 atoms): 43 to 73 s each on 16 vCPUs (AMD EPYC, Intel Xeon).", "r²SCAN+rVV10 single point of a slab in our DFT code, 3 runs (24 to 48 atoms): 26 to 81 s each on 16 vCPUs (Intel Xeon)."]}